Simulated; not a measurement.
{"material": "P3₁21 GeO₂(10-11) on Fm-3m RbH(110)", "family": "junctions of semiconductors and insulators", "design": {"substrate": "RbH", "film": "GeO2 P3_121", "fit": 1}, "method": "One abrupt interface between two stoichiometric slabs in vacuum, at 0 K, with the film strained to the substrate. Indices are on the axes of each space group's standard setting. Each crystal was relaxed beforehand in r²SCAN+rVV10 in VASP. The learned potential PET-MAD ranked its faces and endings, and with D3 chose the arrangement, and but for magnetic metals and some other magnets set the film's thinning and inner displacements and each slab's far face, which DFT holds as they are. r²SCAN+rVV10 in our DFT code (PAW, 480 eV, dipole correction) relaxed up to 6 Å on each side of the interface, and the same atoms of each slab alone, for up to three pairs of endings. The values are those of the pair with the highest work of separation less the cost of its two cuts, which is the potential's less what the bare slabs gain in DFT. That pair's bare film is then compared, by its shape, with a table, made once beforehand, of the substrates that this library's calculations relaxed for the same cut of its face. Here the most like of them lies clearly above the lowest in a cell that tiles this one, of those with no more paired anions. So the film is also started from that lowest slab, strained to fit, and relaxed and run in the same way as the search's. It ends 0.37 J/m² lower, so the work of separation, the film's bare levels and the dipole are that film's. The field that carries the film's band edges to the interface in the joined cell is still fitted with the search's own film. Band edges are those of the unstrained bulk crystals in HSE06, plus any spin–orbit shift, lined up by the atoms' potentials in each slab's middle, and followed to the interface along any field there. The spin–orbit shifts of RbH and GeO₂ are from r²SCAN in VASP. A bare slab's levels follow its field only until a band edge reaches the Fermi level, but the dipole follows it all the way, as the joined cell's levels do.", "check_against_measurements": {"summary": "The valence offsets were compared with published measurements on 103 pairs, whatever face was measured, and the conduction offsets on 40, many of them derived from measured gaps. They were 0.91 and 0.93 eV off (root mean square). Half of the valence offsets were within 0.38 eV, but 19 missed by over 1 eV, and the worst by 3.9 eV. Sorted afterwards, those with a face that is said to be made neutral by a partly filled plane, or with a warning of a field, did no better than predicting no change, and those with a gap of over 6 eV were about 1.2 eV off. The work and the dipole are unchecked. About a fifth of the library was added after this comparison: most of its magnets, ordered alloys and semimetals, every crystal of over 24 atoms, and those with Pr, Nd or a noble gas.", "properties": {"valence offset": {"bar": "missed, with a mean error in a change of 0.92 eV, against a bar of 0.35 and 1.76 for predicting no change", "least_change_taken_as_resolved": "0.95 eV"}, "conduction offset": {"bar": "missed, with a mean error in a change of 0.70 eV, against a bar of 0.35 and 1.42 for predicting no change", "least_change_taken_as_resolved": "0.95 eV"}}}, "known_limit": "Our DFT code often warns that a k-mesh, which is shifted off Γ, lacks the crystal's symmetry. For 107 bulk crystals with that warning, the HSE06 gaps were within 0.1 eV of VASP's. Its effect on the slabs is untested.", "warnings": ["Nothing tests how far the two crystals would react in time, or whether this interface could be grown. Other faces, endings or oxygen contents can give very different values."], "caution": "Some of these results are doubtful; see the notes after them.", "substrate": {"formula": "RbH", "space_group": "Fm-3m", "lattice_lengths_A": [5.961, 5.961, 5.961], "face": "(110)", "cells_in_the_ending": 1, "outer_planes_before_relaxing": "RbH, RbH at 2.1 Å", "on_the_relaxed_bare_face": "each element's outermost atom lies at a depth of 0.0 Å for Rb and 0.2 Å for H", "hse06_gap_eV": 3.9, "r2scan_rvv10_gap_without_spin_orbit_coupling_eV": 3.24, "spin_orbit_coupling_included": true, "bare_ionisation_energy_eV": 3.93, "bare_electron_affinity_eV": 0.02}, "film": {"formula": "GeO2", "space_group": "P3_121", "lattice_lengths_A": [4.927, 4.927, 5.651], "face": "(10-11)", "cells_in_the_ending": 1, "outer_planes_before_relaxing": "O, GeO at 0.9 Å, GeO₂ at 1.3 Å, GeO at 1.8 Å", "on_the_relaxed_bare_face": "each element's outermost atom lies at a depth of 0.0 Å for O and 1.1 Å for Ge", "note": "The lattice lengths are the unstrained crystal's, and the bare levels the strained film's.", "hse06_gap_eV": 5.43, "r2scan_rvv10_gap_without_spin_orbit_coupling_eV": 4.14, "spin_orbit_coupling_included": true, "bare_ionisation_energy_eV": null, "bare_electron_affinity_eV": null}, "fit": "3 cells of GeO₂(10-11) on 4 of RbH(110), with [2-1-1-3] along [1-1-2], in 100.5 Å² and 234 atoms; the film is strained by −1.2% and −2.8% in the plane and +1.2% along its normal", "values": {"valence_offset_eV": -2.52, "conduction_offset_eV": -0.99, "work_of_separation_J_per_m2": 1.35, "shortest_distance_across_A": 0.98, "interface_dipole_eV": 3.17, "alignment": "staggered (type II), with the lower conduction edge in GeO₂ and the higher valence edge in RbH"}, "standard_errors": {}, "definitions": {"valence_offset_eV": "The film's valence edge less the substrate's.", "conduction_offset_eV": "The film's conduction edge less the substrate's.", "work_of_separation_J_per_m2": "The energy to part the interface into two relaxed slabs, with the film still strained.", "shortest_distance_across_A": "The shortest distance between an atom of the substrate and one of the film.", "interface_dipole_eV": "How far joining raises the film's levels against the substrate's, from where a common vacuum level puts them."}, "search": ["the learned potential PET-MAD, with D3's dispersion, relaxed 32 placings, and has a work of separation of 1.74 J/m² for this one, against its own bare slabs", "RbH ends, before relaxing and in one cell of its face, in RbH, RbH at 2.1 Å", "GeO₂ ends, before relaxing and in one cell of its face, in O, GeO at 0.9 Å, GeO₂ at 1.3 Å, GeO at 1.8 Å", "GeO₂ is chiral, and the search may have laid it in either hand"], "other_endings": [], "bonding": "shortest distance across 0.98 Å (O–H, the film's atom first); contacts within 1.17 times their covalent radii and 0.7 Å of both atoms' shortest: O–H 1.0 per nm² at 0.98 Å, Ge–H 2.0 per nm² at 1.53–1.54 Å, O–Rb 10.0 per nm² at 2.61–2.92 Å, Ge–Rb 1.0 per nm² at 3.35 Å", "structure": {"cell_A": [[4.215, 5.961, 0.0], [-12.644, 5.961, 0.0], [0.0, 0.0, 51.84]], "symbols": "Rb H Rb H Rb H Rb H Rb H Rb H Rb H Rb H Rb H Rb H Rb H Rb H Rb H Rb H Rb H Rb H Rb H Rb H Rb H Rb H Rb H Rb H Rb H Rb H Rb H Rb H Rb H Rb H Rb H Rb H Rb H Rb H Rb H Rb H Rb H Rb H O O Ge O Ge O Ge O O O O Ge O Ge O Ge O O O O Ge O Ge O Ge O O O O Ge O Ge O Ge O O O O Ge O Ge O Ge O O O O Ge O Ge O Ge O O O O Ge O Ge O Ge O O O O Ge O Ge O Ge O O O O Ge O Ge O Ge O O O O Ge O Ge O Ge O O O O Ge O Ge O Ge O O O O Ge O Ge O Ge O O O O Ge O Ge O Ge O O O O Ge O Ge O Ge O O O O Ge O Ge O Ge O O O O Ge O Ge O Ge O O O O Ge O Ge O Ge O O O O Ge O Ge O Ge O O", "substrate_atoms": 72, "positions_from_the_learned_potential_A": [[-8.43, 5.96, 6.74], [-8.43, 8.94, 6.91], [-6.31, 8.95, 8.83], [-10.54, 5.96, 8.72], [4.2, 5.96, 10.91], [-8.43, 8.94, 10.99], [-6.32, 8.94, 13.03], [-6.32, 5.96, 13.03], [-8.43, 5.96, 15.14], [-8.43, 8.94, 15.14], [-6.32, 8.94, 17.24], [-10.54, 5.96, 17.24], [-8.29, 6.09, 19.48], [-8.46, 8.98, 18.91], [-5.67, 9.77, 22.84], [-6.23, 5.37, 21.3], [-8.9, 8.09, 23.98], [-8.18, 10.18, 22.16], [-4.22, 5.96, 6.74], [-4.21, 8.94, 6.91], [-6.31, 2.99, 8.83], [-6.33, 5.96, 8.72], [-8.45, 5.96, 10.91], [-4.22, 8.94, 10.99], [-6.32, 2.98, 13.03], [-2.11, 5.96, 13.03], [-4.21, 5.96, 15.14], [-4.21, 8.94, 15.14], [-2.11, 8.94, 17.24], [-6.32, 5.96, 17.24], [-4.31, 5.99, 19.36], [-4.16, 8.92, 19.33], [-2.19, 8.64, 21.25], [-2.03, 5.91, 21.41], [-5.44, 5.7, 23.86], [-3.51, 7.62, 24.62], [4.21, 5.96, 6.74], [0.0, 2.98, 6.91], [-10.53, 8.95, 8.83], [2.1, 5.96, 8.72], [-0.02, 5.96, 10.91], [-0.0, 2.98, 10.99], [2.11, 2.98, 13.03], [-10.54, 5.96, 13.03], [0.0, 0.0, 15.14], [0.0, 2.98, 15.14], [2.11, 2.98, 17.24], [2.11, 5.96, 17.24], [-12.34, 5.87, 19.57], [-0.15, 3.02, 19.5], [2.37, 3.4, 20.89], [-10.16, 6.67, 21.48], [0.19, 0.75, 23.12], [-0.84, 3.18, 24.68], [-0.0, 5.96, 6.74], [-4.21, 2.98, 6.91], [-2.1, 2.99, 8.83], [-2.11, 5.96, 8.72], [-4.23, 5.96, 10.91], [-4.22, 2.98, 10.99], [-2.11, 2.98, 13.03], [2.11, 5.96, 13.03], [0.0, 5.96, 15.14], [-4.21, 2.98, 15.14], [-2.11, 2.98, 17.24], [-2.11, 5.96, 17.24], [0.01, 6.0, 19.31], [-4.24, 2.97, 19.37], [-2.3, 3.21, 21.48], [1.98, 6.37, 21.32], [0.76, 5.85, 23.96], [-3.07, 4.99, 25.58], [-5.42, 6.88, 45.1], [-2.59, 6.31, 44.42], [-8.29, 7.54, 42.99], [-6.98, 3.48, 43.82], [-4.31, 6.45, 43.97], [-0.46, 8.05, 43.27], [-1.29, 6.5, 43.36], [-7.3, 8.91, 42.93], [-4.17, 7.44, 42.44], [-1.65, 6.26, 41.64], [-5.95, 3.55, 41.05], [-4.49, 6.73, 40.9], [-6.21, 6.5, 40.57], [-3.48, 9.55, 40.41], [-3.76, 5.3, 40.2], [-7.28, 7.72, 39.96], [-3.85, 7.97, 39.82], [-0.77, 6.62, 39.03], [-7.82, 7.59, 38.32], [-5.29, 6.91, 37.53], [-1.05, 6.15, 37.36], [-2.76, 5.89, 37.06], [-6.93, 7.01, 36.95], [-3.08, 8.66, 36.86], [-3.87, 7.13, 36.55], [-0.4, 7.42, 36.37], [-7.16, 8.06, 35.58], [-4.38, 7.05, 34.88], [-1.84, 6.36, 34.08], [-7.44, 7.59, 33.92], [-6.34, 3.36, 33.62], [-3.48, 6.46, 33.5], [-6.66, 6.13, 33.41], [-0.42, 6.58, 33.1], [-6.79, 8.87, 32.93], [-3.72, 7.52, 32.14], [-0.93, 6.5, 31.43], [-8.18, 7.78, 30.55], [-3.97, 7.05, 30.47], [-5.65, 6.8, 30.05], [-7.07, 3.95, 30.06], [-3.18, 5.58, 29.96], [-6.77, 8.05, 29.57], [-3.29, 8.32, 29.48], [-0.37, 6.88, 28.7], [-7.27, 8.06, 27.88], [-4.78, 7.21, 27.02], [-0.65, 6.34, 27.09], [-2.33, 6.26, 26.55], [-6.43, 7.52, 26.45], [-2.55, 9.14, 26.59], [-3.36, 7.66, 26.16], [-6.98, 5.85, 26.06], [-6.44, 8.22, 24.89], [-8.23, 10.86, 45.1], [-5.4, 10.28, 44.42], [1.55, 5.55, 42.99], [-9.79, 7.45, 43.82], [-7.12, 10.43, 43.97], [-7.48, 6.06, 43.27], [-8.31, 4.51, 43.36], [-1.68, 0.97, 42.93], [-11.19, 5.45, 42.44], [-8.67, 4.27, 41.64], [-8.76, 7.53, 41.05], [-7.3, 10.71, 40.9], [-9.02, 10.48, 40.57], [-10.5, 7.56, 40.41], [-6.57, 9.28, 40.2], [2.56, 5.74, 39.96], [-10.87, 5.98, 39.82], [-7.8, 4.63, 39.03], [2.01, 5.6, 38.32], [-8.1, 10.88, 37.53], [-8.08, 4.16, 37.36], [-5.57, 9.87, 37.06], [2.9, 5.02, 36.95], [-10.11, 6.67, 36.86], [-10.89, 5.14, 36.55], [-7.43, 5.44, 36.37], [2.67, 6.08, 35.58], [-7.19, 11.02, 34.88], [-8.87, 4.38, 34.08], [2.39, 5.61, 33.92], [-9.14, 7.33, 33.62], [-6.29, 10.44, 33.5], [-9.47, 10.1, 33.41], [-7.45, 4.6, 33.1], [-1.17, 0.92, 32.93], [-10.74, 5.53, 32.14], [-7.96, 4.51, 31.43], [1.61, 5.78, 30.61], [-6.78, 11.0, 30.47], [-8.47, 10.72, 30.14], [-9.85, 7.89, 30.08], [-5.97, 9.54, 29.99], [3.04, 5.97, 29.62], [-10.37, 6.33, 29.49], [-7.38, 5.04, 28.74], [2.48, 5.88, 27.98], [-7.61, 11.16, 26.99], [-7.69, 4.63, 27.08], [-5.09, 10.22, 26.62], [3.37, 5.44, 26.51], [-9.56, 6.99, 26.54], [-10.46, 5.48, 25.84], [-9.87, 9.76, 26.02], [2.97, 6.48, 25.23], [-2.61, 2.91, 45.1], [0.22, 2.34, 44.42], [-5.48, 3.56, 42.99], [0.04, 5.46, 43.82], [-1.5, 2.48, 43.97], [2.35, 4.07, 43.27], [1.52, 2.52, 43.36], [-4.49, 4.94, 42.93], [-1.36, 3.46, 42.44], [1.16, 2.28, 41.64], [1.08, 5.54, 41.05], [-1.68, 2.76, 40.9], [-3.4, 2.53, 40.57], [-0.67, 5.58, 40.41], [-0.95, 1.33, 40.2], [-4.47, 3.75, 39.96], [-1.04, 3.99, 39.82], [-10.61, 8.61, 39.03], [-5.01, 3.62, 38.32], [-2.48, 2.93, 37.53], [-10.89, 8.14, 37.36], [0.05, 1.92, 37.06], [-4.12, 3.03, 36.95], [-0.27, 4.68, 36.86], [-1.06, 3.15, 36.55], [2.41, 3.45, 36.37], [-4.35, 4.09, 35.58], [-1.57, 3.07, 34.88], [0.97, 2.39, 34.08], [-4.63, 3.62, 33.92], [0.69, 5.35, 33.62], [-0.67, 2.49, 33.5], [-3.85, 2.15, 33.41], [-10.26, 8.57, 33.1], [-3.98, 4.89, 32.93], [-0.91, 3.55, 32.14], [-10.77, 8.49, 31.43], [-5.42, 3.87, 30.62], [-1.18, 3.0, 30.49], [-2.89, 2.78, 30.17], [-0.04, 5.84, 30.1], [-0.4, 1.54, 29.98], [-3.98, 4.05, 29.69], [-0.55, 4.29, 29.49], [-10.14, 8.97, 28.74], [-4.48, 3.92, 28.0], [-1.98, 3.0, 27.23], [-10.32, 8.45, 27.09], [0.63, 2.14, 26.74], [-3.63, 3.17, 26.69], [0.02, 4.88, 26.46], [-0.6, 3.22, 26.2], [-0.03, 7.63, 26.05], [-3.57, 4.21, 25.25]], "relaxed_positions_A": [[-8.43, 5.96, 6.74], [-8.43, 8.94, 6.91], [-6.31, 8.95, 8.83], [-10.54, 5.96, 8.72], [4.2, 5.96, 10.91], [-8.43, 8.94, 10.99], [-6.32, 8.94, 13.03], [-6.32, 5.96, 13.03], [-8.43, 5.96, 15.14], [-8.43, 8.94, 15.14], [-6.32, 8.94, 17.24], [-10.54, 5.96, 17.24], [-8.33, 6.07, 19.42], [-8.47, 8.99, 18.99], [-5.65, 9.8, 22.77], [-6.36, 5.42, 21.38], [-8.85, 7.98, 23.94], [-8.22, 10.12, 22.26], [-4.22, 5.96, 6.74], [-4.21, 8.94, 6.91], [-6.31, 2.99, 8.83], [-6.33, 5.96, 8.72], [-8.45, 5.96, 10.91], [-4.22, 8.94, 10.99], [-6.32, 2.98, 13.03], [-2.11, 5.96, 13.03], [-4.21, 5.96, 15.14], [-4.21, 8.94, 15.14], [-2.11, 8.94, 17.24], [-6.32, 5.96, 17.24], [-4.35, 5.99, 19.35], [-4.2, 8.9, 19.44], [-2.15, 8.65, 21.25], [-2.01, 5.92, 21.61], [-5.4, 5.73, 23.84], [-3.5, 7.62, 24.68], [4.21, 5.96, 6.74], [0.0, 2.98, 6.91], [-10.53, 8.95, 8.83], [2.1, 5.96, 8.72], [-0.02, 5.96, 10.91], [-0.0, 2.98, 10.99], [2.11, 2.98, 13.03], [-10.54, 5.96, 13.03], [0.0, 0.0, 15.14], [0.0, 2.98, 15.14], [2.11, 2.98, 17.24], [2.11, 5.96, 17.24], [-12.37, 5.86, 19.52], [-0.12, 3.03, 19.49], [2.33, 3.38, 20.9], [-10.17, 6.62, 21.54], [0.18, 0.71, 23.11], [-0.83, 3.18, 24.69], [-0.0, 5.96, 6.74], [-4.21, 2.98, 6.91], [-2.1, 2.99, 8.83], [-2.11, 5.96, 8.72], [-4.23, 5.96, 10.91], [-4.22, 2.98, 10.99], [-2.11, 2.98, 13.03], [2.11, 5.96, 13.03], [0.0, 5.96, 15.14], [-4.21, 2.98, 15.14], [-2.11, 2.98, 17.24], [-2.11, 5.96, 17.24], [0.02, 6.01, 19.29], [-4.25, 2.99, 19.38], [-2.26, 3.19, 21.37], [2.0, 6.33, 21.38], [0.75, 5.89, 23.91], [-3.07, 5.0, 25.61], [-5.4, 6.89, 45.09], [-2.57, 6.31, 44.41], [-8.27, 7.54, 42.98], [-6.96, 3.48, 43.81], [-4.29, 6.46, 43.96], [-0.44, 8.05, 43.25], [-1.27, 6.5, 43.35], [-7.28, 8.92, 42.92], [-4.15, 7.44, 42.43], [-1.63, 6.26, 41.63], [-5.93, 3.56, 41.04], [-4.47, 6.74, 40.89], [-6.19, 6.51, 40.56], [-3.46, 9.55, 40.4], [-3.74, 5.31, 40.19], [-7.26, 7.73, 39.95], [-3.83, 7.97, 39.81], [-0.75, 6.63, 39.01], [-7.8, 7.59, 38.31], [-5.27, 6.91, 37.51], [-1.03, 6.15, 37.35], [-2.74, 5.9, 37.05], [-6.91, 7.01, 36.94], [-3.06, 8.66, 36.85], [-3.85, 7.13, 36.54], [-0.38, 7.43, 36.36], [-7.14, 8.07, 35.57], [-4.36, 7.05, 34.87], [-1.82, 6.37, 34.07], [-7.42, 7.6, 33.91], [-6.32, 3.36, 33.61], [-3.46, 6.47, 33.49], [-6.64, 6.13, 33.4], [-0.4, 6.59, 33.09], [-6.77, 8.87, 32.92], [-3.7, 7.53, 32.12], [-0.91, 6.51, 31.42], [-8.17, 7.78, 30.57], [-3.95, 7.06, 30.45], [-5.63, 6.8, 30.07], [-7.04, 3.95, 30.05], [-3.16, 5.57, 29.97], [-6.76, 8.04, 29.57], [-3.26, 8.32, 29.47], [-0.35, 6.88, 28.7], [-7.29, 8.06, 27.9], [-4.78, 7.23, 27.09], [-0.65, 6.33, 27.09], [-2.34, 6.26, 26.61], [-6.42, 7.53, 26.47], [-2.55, 9.15, 26.61], [-3.36, 7.67, 26.21], [-6.96, 5.86, 26.06], [-6.4, 8.25, 24.93], [-8.21, 10.86, 45.09], [-5.38, 10.29, 44.41], [1.57, 5.55, 42.98], [-9.77, 7.45, 43.81], [-7.1, 10.43, 43.96], [-7.46, 6.06, 43.25], [-8.29, 4.51, 43.35], [-1.66, 0.97, 42.92], [-11.17, 5.45, 42.43], [-8.65, 4.27, 41.63], [-8.74, 7.53, 41.04], [-7.28, 10.71, 40.89], [-9.0, 10.48, 40.56], [-10.48, 7.57, 40.4], [-6.55, 9.28, 40.19], [2.58, 5.74, 39.95], [-10.85, 5.98, 39.81], [-7.78, 4.64, 39.01], [2.03, 5.61, 38.31], [-8.08, 10.89, 37.51], [-8.06, 4.17, 37.35], [-5.55, 9.87, 37.05], [2.92, 5.03, 36.94], [-10.09, 6.67, 36.85], [-10.87, 5.14, 36.54], [-7.41, 5.44, 36.36], [2.69, 6.08, 35.57], [-7.17, 11.02, 34.87], [-8.85, 4.38, 34.07], [2.41, 5.61, 33.91], [-9.12, 7.34, 33.61], [-6.27, 10.44, 33.49], [-9.45, 10.1, 33.4], [-7.43, 4.6, 33.09], [-1.15, 0.92, 32.92], [-10.72, 5.54, 32.12], [-7.94, 4.52, 31.42], [1.63, 5.77, 30.63], [-6.76, 11.0, 30.46], [-8.46, 10.71, 30.16], [-9.83, 7.89, 30.06], [-5.95, 9.53, 29.99], [3.05, 5.95, 29.63], [-10.34, 6.33, 29.49], [-7.34, 5.07, 28.75], [2.46, 5.86, 28.0], [-7.62, 11.18, 27.02], [-7.68, 4.65, 27.09], [-5.1, 10.24, 26.7], [3.37, 5.46, 26.52], [-9.56, 7.0, 26.53], [-10.46, 5.46, 25.85], [-9.86, 9.78, 26.0], [2.95, 6.55, 25.28], [-2.59, 2.91, 45.09], [0.24, 2.34, 44.41], [-5.46, 3.57, 42.98], [0.06, 5.47, 43.81], [-1.48, 2.48, 43.96], [2.37, 4.08, 43.25], [1.54, 2.53, 43.35], [-4.47, 4.95, 42.92], [-1.34, 3.47, 42.43], [1.18, 2.29, 41.63], [1.1, 5.54, 41.04], [-1.66, 2.76, 40.89], [-3.38, 2.53, 40.56], [-0.65, 5.58, 40.4], [-0.93, 1.33, 40.19], [-4.45, 3.76, 39.95], [-1.02, 4.0, 39.81], [-10.59, 8.61, 39.01], [-4.99, 3.62, 38.31], [-2.46, 2.94, 37.51], [-10.87, 8.14, 37.35], [0.07, 1.92, 37.05], [-4.1, 3.04, 36.94], [-0.25, 4.69, 36.85], [-1.04, 3.16, 36.54], [2.43, 3.45, 36.36], [-4.33, 4.1, 35.57], [-1.55, 3.08, 34.87], [0.99, 2.39, 34.07], [-4.61, 3.62, 33.91], [0.71, 5.35, 33.61], [-0.65, 2.5, 33.49], [-3.83, 2.16, 33.4], [-10.24, 8.57, 33.09], [-3.96, 4.9, 32.92], [-0.89, 3.55, 32.12], [-10.75, 8.49, 31.42], [-5.4, 3.87, 30.64], [-1.16, 3.0, 30.48], [-2.87, 2.78, 30.19], [-0.01, 5.84, 30.09], [-0.38, 1.53, 29.98], [-3.96, 4.05, 29.7], [-0.52, 4.28, 29.49], [-10.11, 8.98, 28.73], [-4.48, 3.91, 28.03], [-1.98, 3.01, 27.26], [-10.31, 8.45, 27.08], [0.63, 2.16, 26.8], [-3.63, 3.18, 26.71], [0.01, 4.87, 26.44], [-0.6, 3.2, 26.21], [-0.04, 7.64, 26.06], [-3.57, 4.22, 25.28]], "largest_force_eV_per_A": 0.066}, "notes_on_the_results": {"warnings": ["The slab of GeO₂ carries a field, by which its levels are put 0.13 eV lower at the interface than in its middle. The values are less sure for that.", "Alone, the slab of GeO₂ has states deep in its gap, as a face that isn't fully reconstructed does. Its bare levels, the dipole and the work may therefore be far from a real surface's, and so may the line-up where the crystals hardly bond.", "The joined cell has rearranged, moving an atom of H in RbH by 3.1 Å, and another search could end elsewhere.", "The crystals have begun to react or mix, and the values include that. These atoms have lost at least half of their shortest bonds to their own crystal, and are bonded to the other: 1 Rb of RbH (from H to O) and 1 H of RbH (from Rb to O).", "Alone, the slab of GeO₂ has rearranged, moving an atom of O by 2.0 Å. Its bare levels are that slab's, and the work is measured against it.", "The joined cell is the search's own, and wasn't started again from the lower bare film, so it may not be the lowest. A lower one would have a higher work, and could have another line-up and dipole.", "The comparison with measurements had each search's own bare slabs and joined cell, so it doesn't test a work that is found this way."], "why_null": "Values of bare_ionisation_energy_eV and bare_electron_affinity_eV that aren't known to be sound are left out."}, "run_times": ["structure search with the learned potential PET-MAD and D3 (234 atoms): 749 s on 16 vCPUs (Intel Xeon).", "r²SCAN+rVV10 potentials and edges of a bulk crystal in our DFT code, 2 runs (2 to 9 atoms): 4 to 5 s each on 16 vCPUs (AMD EPYC).", "HSE06 band edges of a bulk crystal in our DFT code, 2 runs (2 to 9 atoms): 5 to 9 s each on 16 vCPUs (AMD EPYC).", "r²SCAN+rVV10 relaxation of a slab in our DFT code, 3 runs (72 to 234 atoms): 34 to 781 s each on 16 vCPUs (AMD EPYC).", "r²SCAN+rVV10 single point of a slab in our DFT code, 3 runs (72 to 234 atoms): 17 to 1,065 s each on 16 vCPUs (AMD EPYC, Intel Xeon).", "r²SCAN+rVV10 relaxation of the film that starts from the table's slab in our DFT code (162 atoms): 203 s on 16 vCPUs (Intel Xeon).", "r²SCAN+rVV10 single point of the film that starts from the table's slab in our DFT code (162 atoms): 160 s on 16 vCPUs (Intel Xeon).", "HSE06 band edges of RbH, at listed points and over the zone, in our DFT code (2 atoms): 10 s on 16 vCPUs (AMD EPYC).", "HSE06 band edges of GeO₂, at listed points and over the zone, in our DFT code (9 atoms): 12 s on 16 vCPUs (Intel Xeon)."]}